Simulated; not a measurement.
{"material": "AlN with Sr on 25% of the cation sites and Si on 25% of the cation sites, stress-free", "wanted": "its permittivity, stiffness and piezoelectric constants", "series": ["AlN with 12 X on cation sites and 12 Si on cation sites, in a cell of 48 formula units, stress-free: the element X changes", "AlN with 12 Sr on cation sites and 12 X on cation sites, in a cell of 48 formula units, stress-free: the element X changes", "AlN with n Sr on cation sites and n Si on cation sites, in a cell of 48 formula units, stress-free: the number n changes"], "method": "Plane-wave PAW DFT, at 0 K, in a neutral periodic cell of 48 formula units, Al24Sr12Si12N48, with a smooth cutoff centred at 570 eV. Structures were searched with the learned potential PET-MAD, and relaxed on the forces of r²SCAN+rVV10. The cations are in one fixed quasi-random arrangement. The cell's a and c are relaxed, and it keeps its hexagonal shape.", "phases": {"wurtzite": {"not_found": "It had 1 of its 24 columns turn over. It ended with a mean buckling of 0.58 Å, 2 columns flat, and its atoms 0.34 Å rms sideways from their sites."}}, "run_times": ["one phase's search with PET-MAD, and its r²SCAN+rVV10 relaxations, 2 runs (96 atoms): 283 to 1,143 s each on 8 vCPUs (AMD EPYC, Intel Xeon)."]}